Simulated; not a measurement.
{"property": "how strain changes a point defect's energies", "host": "zinc-blende InP", "formula": "InP", "defect": "O on a site of P", "symbol": "O_P", "method": "Plane-wave PAW DFT, in a supercell of 256 sites with one k-point away from Γ, Gaussian smearing of 0.01 eV and no symmetry, at 0 K and without vibrations, dispersion or spin–orbit coupling. Each charge starts from its own lowest site, structure and spin, which a search of many sites, rebonded shapes and random moves had found in r²SCAN and HSE06, without strain and with an older build. HSE06 relaxed the atoms to 0.005 eV/Å without strain, and to 0.01 at each strain of the series. DD-r²SCAN and r²SCAN each moved the atoms again, without strain. Each method has its own lattice and elastic constants, and its cutoff's middle is 510 eV in HSE06, 570 eV in DD-r²SCAN and 570 eV in r²SCAN. DD-r²SCAN is a dielectric-dependent global hybrid on r²SCAN, whose 10.3% of exact exchange is the inverse of r²SCAN's optical permittivity. Each relaxed cell was searched for lower electronic states, with an open shell's net spin held. A strained one starts from the unstrained structure and magnetic order, so another form may come lower under strain. Dipoles come from the stress less the perfect supercell's, averaged over the defect's own symmetry. Charged formation energies have Kumagai and Oba's correction, with r²SCAN's static permittivity and its slope in the strain. Their dipoles take the band edge's own slope, in place of the program's estimated offset.", "known_error": "Against measurements, and as a share of their mean size, HSE06 missed the volumes of 12 dopants in Si, Ge, GaAs and diamond by 20% on average, the pressure shifts of 16 levels in Si, Ge, GaAs and InP by 19%, and the traceless dipoles of 6 defects in Si and diamond by 26%, with every clear sign right. Most of those levels' shifts are largely the band's own. No other host was checked, and so no oxide or nitride.", "definitions": "Strain and stress are positive in tension. The conventional cell's a lies along x and its b in the plane of x and y, and tensors are listed as xx, yy, zz, yz, xz and xy. The elastic dipole is minus the formation energy's slope in the strain, with the atoms' chemical potentials fixed. The relaxation volume is that energy's slope in the pressure, where 1 Å³ is 6.24 meV/GPa. It's the crystal's change of volume at a fixed number of sites. An atom's listed neighbours are only its nearest, and may leave out bonds that are over about a tenth longer. A charged defect's values depend on where its electrons go, and have the Fermi level tied to the valence band's top unless they name the conduction band. Where a strain splits either edge, dipoles and slopes take its mean, while the series takes the highest valence state and the lowest conduction one. Under biaxial strain the crystal is a film on the named plane with a free face, and under uniaxial stress a bar along the named direction with free sides, both by linear elasticity.", "notes": [], "host_crystal": {"space_group": "F-43m", "a_b_c_Å": {"HSE06": [5.902, 5.902, 5.902], "DD-r²SCAN": [5.892, 5.892, 5.892], "r²SCAN": [5.907, 5.907, 5.907]}, "volume_per_atom_Å3": {"HSE06": 25.7, "DD-r²SCAN": 25.57, "r²SCAN": 25.76}, "bulk_modulus_GPa": {"HSE06": 69, "DD-r²SCAN": 71, "r²SCAN": 68}, "elastic_constants_in_HSE06_GPa": {"C11": 100, "C12": 54, "C44": 47}, "band_gap_eV": {"HSE06": 1.36, "DD-r²SCAN": 1.53, "r²SCAN": 1.03}, "gap_under_pressure_meV_per_GPa": {"HSE06": 88.6, "DD-r²SCAN": 87.6, "r²SCAN": 85.4}, "dipole_to_add_per_unit_charge_for_the_conduction_band_in_HSE06_eV": [6.1, 6.1, 6.1, 0.0, 0.0, 0.0]}, "states": [{"charge": 1, "net_spin_μB": 0, "structure_in_HSE06": {"point_group_within_0.04_Å": "-43m", "in_words": "One O has 4 In at 2.36 Å, and lies on a site of P, which in the perfect crystal has 4 neighbours at a mean 2.56 Å.", "nearest_atoms_Å": ["O 0.00 0.00 0.00", "In 1.36 -1.36 -1.36", "In -1.36 1.36 -1.36", "In -1.36 -1.36 1.36", "In 1.36 1.36 1.36"]}, "Bader_charges_and_volumes_in_HSE06": "O -1.28 e and 17.8 Å³; the perfect host's In +0.99 e and 21.4 Å³; the perfect host's P -0.99 e and 30.0 Å³", "elastic_dipole_eV": {"HSE06": [-8.5, -8.5, -8.5, 0.0, 0.0, 0.0], "DD-r²SCAN": [-8.8, -8.8, -8.8, 0.0, 0.0, 0.0], "r²SCAN": [-8.4, -8.4, -8.4, 0.0, 0.0, 0.0]}, "relaxation_volume_Å3": {"HSE06": -19.7, "DD-r²SCAN": -19.9, "r²SCAN": -19.6}, "relaxation_volume_with_the_Fermi_level_at_the_conduction_band_Å3": {"HSE06": -5.5, "DD-r²SCAN": -5.8, "r²SCAN": -5.9}, "slopes_of_the_formation_energy": {"meV_per_%_of_biaxial_strain": {"(0 0 1)": {"HSE06": 79, "DD-r²SCAN": 80, "r²SCAN": 76}}, "meV_per_%_of_strain_under_uniaxial_stress": {"[1 1 0]": {"HSE06": 39, "DD-r²SCAN": 40, "r²SCAN": 38}}}}, {"charge": 0, "net_spin_μB": 1, "structure_in_HSE06": {"point_group_within_0.04_Å": "-43m", "in_words": "One O has 4 In at 2.31 Å, and lies on a site of P, which in the perfect crystal has 4 neighbours at a mean 2.56 Å. The largest moments, in μB, are 0.10 on In, 0.10 on In, 0.10 on In and 0.10 on In.", "nearest_atoms_Å": ["O 0.00 0.00 0.00", "In 1.33 -1.33 -1.33", "In -1.33 1.33 -1.33", "In -1.33 -1.33 1.33", "In 1.33 1.33 1.33"]}, "Bader_charges_and_volumes_in_HSE06": "O -1.30 e and 16.9 Å³", "elastic_dipole_eV": {"HSE06": [-8.3, -8.3, -8.3, 0.0, 0.0, 0.0], "DD-r²SCAN": [-8.5, -8.5, -8.5, 0.0, 0.0, 0.0], "r²SCAN": [-8.1, -8.1, -8.1, 0.0, 0.0, 0.0]}, "relaxation_volume_Å3": {"HSE06": -19.1, "DD-r²SCAN": -19.2, "r²SCAN": -19.0}, "slopes_of_the_formation_energy": {"meV_per_%_of_biaxial_strain": {"(0 0 1)": {"HSE06": 77, "DD-r²SCAN": 77, "r²SCAN": 73}}, "meV_per_%_of_strain_under_uniaxial_stress": {"[1 1 0]": {"HSE06": 38, "DD-r²SCAN": 38, "r²SCAN": 36}}}}], "levels": [{"transition": "(+1/0)", "above_the_valence_band_eV": {"HSE06": 1.13, "DD-r²SCAN": 1.16, "r²SCAN": 0.86}, "growth_of_its_distance_from_the_valence_band_meV_per_GPa": {"HSE06": 3, "DD-r²SCAN": 4, "r²SCAN": 4}, "growth_of_its_distance_from_the_conduction_band_meV_per_GPa": {"HSE06": 85, "DD-r²SCAN": 83, "r²SCAN": 81}}], "agreement_of_the_methods": "Each of the defect's volumes and slopes has 3 methods. Of the 9 that aren't close to zero, they agree on every sign, and their range is a median 5% of the largest size.", "series_in_HSE06": {"hydrostatic_pressure": {"volume_change_%": [-1.5, 0.0, 1.5], "pressure_GPa": [1.08, 0.0, -1.0], "band_gap_eV": [1.456, 1.364, 1.272], "charge_+1": {"change_in_formation_energy_meV": [-131, 0, 124], "the_same_at_the_conduction_band_meV": [-39, 0, 32], "mean_distance_from_O_to_its_4_nearest_In_Å": [2.342, 2.359, 2.376]}, "charge_0": {"change_in_formation_energy_meV": [-128, 0, 120], "mean_distance_from_O_to_its_4_nearest_In_Å": [2.293, 2.307, 2.321]}, "(+1/0)_above_the_valence_band_eV": [1.136, 1.133, 1.13]}, "biaxial_strain_on_(0 0 1)": {"strain_%": [-2.0, -1.0, 0.0, 1.0, 2.0], "stress_GPa": [-2.05, -0.99, 0.0, 0.94, 1.82], "volume_change_per_unit_strain": 0.93, "band_gap_eV": [1.398, 1.384, 1.364, 1.24, 1.119], "rise_of_the_valence_top_beyond_its_mean_slope_meV": [75, 36, 0, 66, 127], "what_spin–orbit_coupling_would_add_to_that_rise_meV": [-3, -2, 0, -21, -28], "charge_+1": {"change_in_formation_energy_meV": [-100, -48, 0, 141, 269], "the_same_at_the_conduction_band_meV": [-67, -28, 0, 17, 24], "mean_distance_from_O_to_its_4_nearest_In_Å": [2.339, 2.349, 2.359, 2.369, 2.379]}, "charge_0": {"change_in_formation_energy_meV": [-175, -82, 0, 72, 136], "mean_distance_from_O_to_its_4_nearest_In_Å": [2.289, 2.298, 2.307, 2.316, 2.325]}, "(+1/0)_above_the_valence_band_eV": [1.059, 1.099, 1.133, 1.065, 1.0]}, "uniaxial_stress_along_[1 1 0]": {"strain_%": [-1.0, 0.0, 1.0], "stress_GPa": [-0.97, 0.0, 0.94], "volume_change_per_unit_strain": 0.46, "band_gap_eV": [1.339, 1.364, 1.302], "rise_of_the_valence_top_beyond_its_mean_slope_meV": [51, 0, 32], "what_spin–orbit_coupling_would_add_to_that_rise_meV": [-18, 0, -8], "charge_+1": {"change_in_formation_energy_meV": [11, 0, 70], "the_same_at_the_conduction_band_meV": [-14, 0, 7], "mean_distance_from_O_to_its_4_nearest_In_Å": [2.354, 2.359, 2.364]}, "charge_0": {"change_in_formation_energy_meV": [-40, 0, 36], "mean_distance_from_O_to_its_4_nearest_In_Å": [2.303, 2.307, 2.311]}, "(+1/0)_above_the_valence_band_eV": [1.082, 1.133, 1.099]}}, "run_times": ["HSE06 relaxation and search for lower states of the perfect supercell, in the DFT code (256 atoms): 87 s on one H200.", "HSE06 relaxation and search for lower states, in the DFT code (256 atoms): 118 s on one H100.", "HSE06 relaxations and searches for lower states under strain of the perfect supercell, in the DFT code, 2 runs (256 atoms): 171 to 314 s each on one H200.", "HSE06 relaxations and searches for lower states under strain of the perfect supercell, in the DFT code (256 atoms): 186 s on one H100.", "HSE06 relaxations and searches for lower states under strain, in the DFT code (256 atoms): 713 s on one H200.", "HSE06 relaxation and search for lower states, in the DFT code (256 atoms): 114 s on one H200.", "HSE06 relaxations and searches for lower states under strain, in the DFT code (256 atoms): 772 s on one H100.", "DD-r²SCAN relaxation and search for lower states of the perfect supercell, in the DFT code (256 atoms): 119 s on one H200.", "DD-r²SCAN relaxation and search for lower states, in the DFT code, 2 runs (256 atoms): 130 to 152 s each on one H200.", "r²SCAN relaxation and search for lower states of the perfect supercell, in the DFT code (256 atoms): 238 s on 32 vCPUs (AMD EPYC).", "r²SCAN relaxation and search for lower states, in the DFT code, 2 runs (256 atoms): 254 to 570 s each on 32 vCPUs (AMD EPYC)."]}